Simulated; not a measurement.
{"material": "I4/mmm La₂BiO₂(103) on F-43m InSb(110)", "family": "metals on semiconductors and insulators", "design": {"substrate": "InSb", "film": "La2BiO2", "fit": 1}, "method": "One abrupt interface between two stoichiometric slabs in vacuum, at 0 K, with the film strained to the substrate. Indices are on the axes of each space group's standard setting. Each crystal was relaxed beforehand in r²SCAN+rVV10 in VASP. The learned potential PET-MAD ranked its faces and endings, and with D3 chose the arrangement, and but for magnetic metals and some other magnets set the film's thinning and inner displacements and each slab's far face, which DFT holds as they are. r²SCAN+rVV10 in our DFT code (PAW, 480 eV, dipole correction) relaxed up to 6 Å on each side of the interface, and the same atoms of each slab alone, for up to three pairs of endings. The values are those of the pair with the highest work of separation less the cost of its two cuts, which is the potential's less what the bare slabs gain in DFT. Band edges are those of the unstrained bulk crystals in HSE06, plus any spin–orbit shift from r²SCAN in VASP, lined up by the atoms' potentials in each slab's middle, and followed to the interface along any field there.", "check_against_measurements": {"summary": "The barriers were compared with published measurements on 249 pairs, whatever face was measured and with a pair's two barriers related by its measured gap, and were 0.45 eV off for electrons and 0.53 for holes (root mean square), with the largest misses on wide gaps. Their differences between two substrates under one metal beat predicting none, though for electrons only narrowly without the gaps of over 5 eV, but those between two metals on one substrate didn't: they were 0.44 eV off against 0.38, though 70% of those measured at 0.2 eV or more had the right sign. The works were compared with those of 62 pairs, mostly from liquid drops on ceramics or glass and then raised by 28% (the median by which the solid metals' calculated surface energies exceed their liquids' measured surface tensions), and were 0.76 J/m² too high on average, most of all on nitrides, SiC and diamond, and their differences were worse than predicting none (1.04 against 0.54 J/m²). The dipole is unchecked. Where two metals' barriers were calculated to differ by 0.65 eV or more, the measured difference was typically a third of that, so a ranking of metals is the calculation's, and may not hold in real contacts. The 25 electron barriers that were calculated at 0.6 eV or less, with 1.5 eV or more for holes, were 0.5 eV too low on average. About a fifth of the library was added after this comparison: most of its magnets, ordered alloys and semimetals, every crystal of over 24 atoms, and those with Pr, Nd or a noble gas. Eleven electron barriers with those metals, seven of them Cr's, were then 0.77 eV off, or 0.43 without Cr on BN, which was 2.2 eV too low. Three more were stopped unfinished.", "properties": {"electron barrier": {"bar": "missed, with an error in a change of substrate of 0.63 eV, against a bar of 0.40 and 1.31 for predicting no change", "least_change_taken_as_resolved": "0.65 eV"}, "hole barrier": {"bar": "missed, with an error in a change of substrate of 0.80 eV, against a bar of 0.40 and 1.71 for predicting no change", "least_change_taken_as_resolved": "0.8 eV"}}, "failed": {"a barrier's change between two metals on one substrate": "an error of 0.44 eV, against a bar of 0.40 and 0.38 for predicting no change", "work of separation": "an error in a change of 1.04 J/m², against a bar of 0.45 and 0.54 for predicting no change"}}, "known_limit": "Against measurements of liquid metals on crystals with a gap, this method's works of separation did worse than predicting no change. They are those of ideal, clean faces, and can be many times the measured ones, above all on diamond, SiC and nitrides. Our DFT code often warns that a k-mesh, which is shifted off Γ, lacks the crystal's symmetry. For 107 bulk crystals with that warning, the HSE06 gaps were within 0.1 eV of VASP's. Its effect on the slabs is untested.", "warnings": ["Nothing tests how far the two crystals would react in time, or whether this interface could be grown. Other faces, endings or oxygen contents can give very different values."], "caution": "Some of these results are doubtful; see the notes after them.", "substrate": {"formula": "InSb", "space_group": "F-43m", "lattice_lengths_A": [6.528, 6.528, 6.528], "face": "(110)", "cells_in_the_ending": 1, "outer_planes_before_relaxing": "InSb, InSb at 2.3 Å", "on_the_relaxed_bare_face": "each element's outermost atom lies at a depth of 0.0 Å for Sb and 0.8 Å for In", "hse06_gap_eV": 0.09, "r2scan_rvv10_gap_without_spin_orbit_coupling_eV": 0.09, "spin_orbit_coupling_included": true, "bare_ionisation_energy_eV": 4.59, "bare_electron_affinity_eV": 4.5}, "film": {"formula": "La2BiO2", "space_group": "I4/mmm", "lattice_lengths_A": [4.058, 4.058, 14.129], "face": "(103)", "cells_in_the_ending": 1, "outer_planes_before_relaxing": "O, La₂Bi at 0.8 Å, O at 1.5 Å", "on_the_relaxed_bare_face": "each element's outermost atom lies at a depth of 0.0 Å for O, 0.5 Å for Bi and 0.7 Å for La", "note": "The lattice lengths are the unstrained crystal's, and the bare levels the strained film's.", "bare_work_function_eV": 3.57}, "fit": "4 cells of La₂BiO₂(103) on 5 of InSb(110), with [010] along [1-1-2], in 150.6 Å² and 180 atoms; the film is strained by +3.6% and −4.0% in the plane and +0.2% along its normal", "values": {"electron_barrier_eV": -0.46, "hole_barrier_eV": 0.55, "work_of_separation_J_per_m2": 0.56, "shortest_distance_across_A": 2.22, "interface_dipole_eV": -0.47}, "standard_errors": {"electron_barrier_eV": 0.46, "hole_barrier_eV": 0.46, "interface_dipole_eV": 0.46}, "definitions": {"electron_barrier_eV": "The substrate's conduction edge less the Fermi level.", "hole_barrier_eV": "The Fermi level less the substrate's valence edge.", "work_of_separation_J_per_m2": "The energy to part the interface into two relaxed slabs, with the film still strained.", "shortest_distance_across_A": "The shortest distance between an atom of the substrate and one of the film.", "interface_dipole_eV": "How far joining raises the film's levels against the substrate's, from where a common vacuum level puts them.", "standard_errors": "Rough allowances for tied endings, a field in a slab, charge in r²SCAN's bands or a semimetal's gap on the k-mesh. They aren't statistical, and leave out the method's own error."}, "search": ["the learned potential PET-MAD, with D3's dispersion, relaxed 32 placings, and has a work of separation of 0.62 J/m² for this one", "InSb ends, before relaxing and in one cell of its face, in InSb, InSb at 2.3 Å", "La₂BiO₂ ends, before relaxing and in one cell of its face, in O, La₂Bi at 0.8 Å, O at 1.5 Å"], "other_endings": [], "bonding": "shortest distance across 2.22 Å (O–In, the film's atom first); contacts within 1.17 times their covalent radii and 0.7 Å of both atoms' shortest: O–In 0.7 per nm² at 2.22 Å, Bi–Sb 0.7 per nm² at 2.93 Å, Bi–In 1.3 per nm² at 2.94–3.02 Å, La–Sb 3.3 per nm² at 3.31–3.68 Å", "structure": {"cell_A": [[4.616, 6.528, 0.0], [-13.847, 13.055, 0.0], [0.0, 0.0, 48.0]], "symbols": "In Sb In Sb In Sb In Sb In Sb In Sb In Sb In Sb In Sb In Sb In Sb In Sb In Sb In Sb In Sb In Sb In Sb In Sb In Sb In Sb In Sb In Sb In Sb In Sb In Sb In Sb In Sb In Sb In Sb In Sb In Sb In Sb In Sb In Sb In Sb In Sb In Sb In Sb In Sb In Sb In Sb In Sb In Sb In Sb In Sb In Sb In Sb In Sb In Sb In Sb O La Bi La O O La Bi La O O La Bi La O O La Bi La O O La Bi La O O La Bi La O O La Bi La O O La Bi La O O La Bi La O O La Bi La O O La Bi La O O La Bi La O O La Bi La O O La Bi La O O La Bi La O O La Bi La O", "substrate_atoms": 100, "positions_from_the_learned_potential_A": [[-6.93, 16.79, 7.77], [-9.23, 18.15, 6.95], [-9.22, 13.0, 9.45], [-6.92, 14.64, 9.55], [-6.92, 16.32, 11.82], [-9.23, 17.95, 11.82], [-9.23, 13.06, 14.13], [-6.92, 14.69, 14.13], [-6.92, 16.32, 16.44], [-9.23, 17.95, 16.44], [-9.23, 13.06, 18.75], [-6.92, 14.69, 18.75], [-6.92, 16.32, 21.05], [-9.23, 17.95, 21.05], [-9.23, 13.06, 23.36], [-6.92, 14.69, 23.36], [-6.84, 16.24, 25.7], [-9.18, 17.85, 25.7], [-9.09, 13.32, 27.94], [-6.65, 14.68, 28.07], [-2.31, 10.26, 7.77], [-4.62, 11.63, 6.95], [-4.61, 6.47, 9.45], [-2.3, 8.11, 9.55], [-2.31, 9.79, 11.82], [-4.62, 11.42, 11.82], [-4.62, 6.53, 14.13], [-2.31, 8.16, 14.13], [-2.31, 9.79, 16.44], [-4.62, 11.42, 16.44], [-4.62, 6.53, 18.75], [-2.31, 8.16, 18.75], [-2.31, 9.79, 21.05], [-4.62, 11.42, 21.05], [-4.62, 6.53, 23.36], [-2.31, 8.16, 23.36], [-2.39, 9.89, 25.53], [-4.64, 11.48, 25.68], [-4.7, 7.09, 27.44], [-2.35, 8.48, 27.93], [-6.93, 10.26, 7.77], [-9.23, 11.63, 6.95], [-4.61, 13.0, 9.45], [-6.92, 8.11, 9.55], [-6.92, 9.79, 11.82], [-9.23, 11.42, 11.82], [-4.62, 13.06, 14.13], [-6.92, 8.16, 14.13], [-6.92, 9.79, 16.44], [-9.23, 11.42, 16.44], [-4.62, 13.06, 18.75], [-6.92, 8.16, 18.75], [-6.92, 9.79, 21.05], [-9.23, 11.42, 21.05], [-4.62, 13.06, 23.36], [-6.92, 8.16, 23.36], [-6.96, 9.84, 25.68], [-9.26, 11.48, 25.76], [-4.37, 12.87, 28.11], [-6.99, 8.49, 28.25], [2.3, 3.73, 7.77], [0.0, 5.1, 6.95], [-9.22, 19.53, 9.45], [-11.53, 14.64, 9.55], [2.31, 3.26, 11.82], [0.0, 4.9, 11.82], [0.0, 0.0, 14.13], [-11.54, 14.69, 14.13], [-11.54, 16.32, 16.44], [0.0, 4.9, 16.44], [0.0, 0.0, 18.75], [-11.54, 14.69, 18.75], [2.31, 3.26, 21.05], [0.0, 4.9, 21.05], [0.0, 0.0, 23.36], [-11.54, 14.69, 23.36], [-11.48, 16.24, 25.72], [-0.0, 4.73, 25.57], [4.33, 6.33, 28.03], [-11.72, 14.5, 28.02], [-2.31, 3.73, 7.77], [-4.62, 5.1, 6.95], [0.01, 6.47, 9.45], [2.31, 8.11, 9.55], [-2.31, 3.26, 11.82], [-4.62, 4.9, 11.82], [0.0, 6.53, 14.13], [2.31, 8.16, 14.13], [-2.31, 3.26, 16.44], [-4.62, 4.9, 16.44], [0.0, 6.53, 18.75], [2.31, 8.16, 18.75], [-2.31, 3.26, 21.05], [-4.62, 4.9, 21.05], [0.0, 6.53, 23.36], [2.31, 8.16, 23.36], [-2.39, 3.26, 25.63], [-4.67, 4.93, 25.67], [-0.17, 6.91, 27.23], [2.21, 8.17, 27.9], [0.44, 9.69, 41.05], [-1.41, 10.96, 40.27], [-0.55, 1.18, 40.37], [-2.29, 4.28, 40.35], [-4.12, 5.54, 39.53], [-1.76, 11.18, 38.0], [0.94, 2.66, 37.27], [1.72, 9.1, 37.27], [-4.49, 5.77, 37.15], [-13.29, 13.54, 36.44], [0.53, 2.9, 34.91], [-1.35, 4.19, 34.24], [-0.78, 10.61, 34.07], [0.12, 0.73, 34.12], [-1.73, 2.01, 33.4], [-1.73, 4.44, 31.91], [-3.58, 5.71, 31.15], [-3.45, 11.7, 30.73], [-2.19, 2.32, 31.08], [0.57, 10.17, 30.47], [-6.49, 16.22, 41.05], [-8.33, 17.49, 40.27], [-7.48, 7.71, 40.37], [-9.21, 10.81, 40.35], [-11.05, 12.07, 39.53], [-8.69, 17.71, 38.0], [-5.98, 9.18, 37.27], [-5.2, 15.63, 37.27], [-11.41, 12.29, 37.15], [-6.37, 7.02, 36.44], [-6.47, 9.43, 34.94], [-8.37, 10.68, 34.21], [-7.72, 17.01, 34.16], [-6.86, 7.28, 34.11], [-8.76, 8.51, 33.31], [-8.79, 10.94, 31.88], [-10.73, 12.26, 31.25], [3.81, 5.43, 30.82], [-9.29, 8.83, 31.02], [-6.52, 16.73, 30.64], [-1.87, 6.43, 41.05], [-3.71, 7.7, 40.27], [1.76, 4.44, 40.37], [0.02, 7.54, 40.35], [-1.81, 8.8, 39.53], [-4.07, 7.92, 38.0], [3.25, 5.92, 37.27], [-0.59, 5.84, 37.27], [-2.18, 9.03, 37.15], [-10.98, 16.81, 36.44], [2.84, 6.18, 34.93], [0.95, 7.47, 34.23], [-3.0, 7.5, 34.04], [2.45, 4.02, 34.14], [0.56, 5.29, 33.37], [0.58, 7.71, 31.88], [-1.29, 8.98, 31.05], [-5.15, 8.93, 30.95], [0.13, 5.6, 31.08], [-1.71, 6.78, 30.48], [-8.8, 12.96, 41.05], [-10.64, 14.22, 40.27], [-5.17, 10.97, 40.37], [-6.9, 14.07, 40.35], [-8.74, 15.33, 39.53], [-11.0, 14.44, 38.0], [-3.67, 12.45, 37.27], [-7.51, 12.37, 37.27], [-9.1, 15.56, 37.15], [-4.06, 10.28, 36.44], [-4.15, 12.72, 34.93], [-6.07, 13.96, 34.18], [-9.87, 13.95, 34.11], [-4.57, 10.57, 34.13], [-6.48, 11.8, 33.35], [-6.53, 14.17, 31.8], [-8.33, 15.46, 30.96], [1.84, 2.62, 30.68], [-6.93, 12.03, 31.03], [-8.89, 13.17, 30.17]], "relaxed_positions_A": [[-6.93, 16.79, 7.77], [-9.23, 18.15, 6.95], [-9.22, 13.0, 9.45], [-6.92, 14.64, 9.55], [-6.92, 16.32, 11.82], [-9.23, 17.95, 11.82], [-9.23, 13.06, 14.13], [-6.92, 14.69, 14.13], [-6.92, 16.32, 16.44], [-9.23, 17.95, 16.44], [-9.23, 13.06, 18.75], [-6.92, 14.69, 18.75], [-6.92, 16.32, 21.05], [-9.23, 17.95, 21.05], [-9.23, 13.06, 23.36], [-6.92, 14.69, 23.36], [-6.85, 16.23, 25.71], [-9.21, 17.83, 25.67], [-9.14, 13.38, 27.96], [-6.68, 14.67, 28.02], [-2.31, 10.26, 7.77], [-4.62, 11.63, 6.95], [-4.61, 6.47, 9.45], [-2.3, 8.11, 9.55], [-2.31, 9.79, 11.82], [-4.62, 11.42, 11.82], [-4.62, 6.53, 14.13], [-2.31, 8.16, 14.13], [-2.31, 9.79, 16.44], [-4.62, 11.42, 16.44], [-4.62, 6.53, 18.75], [-2.31, 8.16, 18.75], [-2.31, 9.79, 21.05], [-4.62, 11.42, 21.05], [-4.62, 6.53, 23.36], [-2.31, 8.16, 23.36], [-2.42, 9.91, 25.52], [-4.72, 11.44, 25.63], [-4.77, 7.14, 27.5], [-2.42, 8.56, 27.95], [-6.93, 10.26, 7.77], [-9.23, 11.63, 6.95], [-4.61, 13.0, 9.45], [-6.92, 8.11, 9.55], [-6.92, 9.79, 11.82], [-9.23, 11.42, 11.82], [-4.62, 13.06, 14.13], [-6.92, 8.16, 14.13], [-6.92, 9.79, 16.44], [-9.23, 11.42, 16.44], [-4.62, 13.06, 18.75], [-6.92, 8.16, 18.75], [-6.92, 9.79, 21.05], [-9.23, 11.42, 21.05], [-4.62, 13.06, 23.36], [-6.92, 8.16, 23.36], [-7.04, 9.8, 25.69], [-9.29, 11.5, 25.76], [-4.4, 12.86, 28.05], [-7.08, 8.51, 28.23], [2.3, 3.73, 7.77], [0.0, 5.1, 6.95], [-9.22, 19.53, 9.45], [-11.53, 14.64, 9.55], [2.31, 3.26, 11.82], [0.0, 4.9, 11.82], [0.0, 0.0, 14.13], [-11.54, 14.69, 14.13], [-11.54, 16.32, 16.44], [0.0, 4.9, 16.44], [0.0, 0.0, 18.75], [-11.54, 14.69, 18.75], [2.31, 3.26, 21.05], [0.0, 4.9, 21.05], [0.0, 0.0, 23.36], [-11.54, 14.69, 23.36], [-11.53, 16.24, 25.75], [-0.05, 4.76, 25.62], [4.34, 6.24, 28.08], [-11.77, 14.52, 28.06], [-2.31, 3.73, 7.77], [-4.62, 5.1, 6.95], [0.01, 6.47, 9.45], [2.31, 8.11, 9.55], [-2.31, 3.26, 11.82], [-4.62, 4.9, 11.82], [0.0, 6.53, 14.13], [2.31, 8.16, 14.13], [-2.31, 3.26, 16.44], [-4.62, 4.9, 16.44], [0.0, 6.53, 18.75], [2.31, 8.16, 18.75], [-2.31, 3.26, 21.05], [-4.62, 4.9, 21.05], [0.0, 6.53, 23.36], [2.31, 8.16, 23.36], [-2.43, 3.25, 25.67], [-4.7, 4.96, 25.71], [-0.26, 6.98, 27.26], [2.21, 8.09, 27.89], [0.45, 9.77, 41.06], [-1.39, 11.03, 40.28], [-0.53, 1.25, 40.38], [-2.27, 4.35, 40.36], [-4.1, 5.61, 39.53], [-1.75, 11.25, 38.01], [0.96, 2.73, 37.28], [1.74, 9.18, 37.28], [-4.47, 5.84, 37.16], [-13.27, 13.62, 36.45], [0.6, 2.96, 34.91], [-1.29, 4.24, 34.25], [-0.67, 10.7, 34.03], [0.21, 0.79, 34.14], [-1.66, 2.07, 33.41], [-1.61, 4.47, 31.89], [-3.41, 5.72, 31.09], [-3.37, 11.73, 30.65], [-2.06, 2.34, 31.09], [0.7, 10.19, 30.41], [-6.47, 16.29, 41.06], [-8.31, 17.56, 40.28], [-7.46, 7.78, 40.38], [-9.19, 10.88, 40.36], [-11.03, 12.14, 39.53], [-8.67, 17.78, 38.01], [-5.96, 9.26, 37.28], [-5.18, 15.7, 37.28], [-11.39, 12.37, 37.16], [-6.35, 7.09, 36.45], [-6.43, 9.49, 34.93], [-8.34, 10.73, 34.22], [-7.59, 17.14, 34.15], [-6.81, 7.34, 34.12], [-8.73, 8.55, 33.29], [-8.72, 10.96, 31.86], [-10.68, 12.27, 31.29], [4.03, 5.52, 30.91], [-9.27, 8.86, 31.02], [-6.46, 16.75, 30.58], [-1.85, 6.5, 41.06], [-3.7, 7.77, 40.28], [1.77, 4.52, 40.38], [0.04, 7.62, 40.36], [-1.8, 8.88, 39.53], [-4.06, 7.99, 38.01], [3.27, 5.99, 37.28], [-0.57, 5.91, 37.28], [-2.16, 9.1, 37.16], [-10.97, 16.88, 36.45], [2.89, 6.22, 34.93], [1.01, 7.53, 34.24], [-2.95, 7.55, 33.98], [2.53, 4.06, 34.15], [0.64, 5.34, 33.38], [0.69, 7.75, 31.87], [-1.14, 9.0, 31.02], [-4.75, 8.89, 31.3], [0.29, 5.6, 31.09], [-1.51, 6.77, 30.35], [-8.78, 13.03, 41.06], [-10.62, 14.3, 40.28], [-5.15, 11.04, 40.38], [-6.89, 14.14, 40.36], [-8.72, 15.4, 39.53], [-10.98, 14.52, 38.01], [-3.65, 12.52, 37.28], [-7.49, 12.44, 37.28], [-9.08, 15.63, 37.16], [-4.04, 10.35, 36.45], [-4.11, 12.8, 34.94], [-6.05, 14.02, 34.2], [-9.84, 13.97, 34.12], [-4.52, 10.65, 34.16], [-6.44, 11.86, 33.35], [-6.51, 14.2, 31.79], [-8.3, 15.5, 30.98], [1.92, 2.5, 30.8], [-6.87, 12.06, 31.05], [-8.84, 13.19, 30.15]], "largest_force_eV_per_A": 0.066}, "notes_on_the_results": {"warnings": ["r²SCAN inverts InSb's bands, at least with spin–orbit coupling, so its shifts are those of its p and s levels at Γ, which were told apart once beforehand. Its edges are less sure for that.", "The Fermi level has reached r²SCAN's own conduction band, whose carriers hold it back, so the barriers are less sure. The edges are read just behind the relaxed atoms.", "A negative barrier's size isn't reliable, since the edges were corrected after the charge had settled, and the k-mesh misses the band's extremum. It means that there is little or no barrier, and that the other is about the gap."]}, "run_times": ["structure search with the learned potential PET-MAD and D3 (180 atoms): 206 s on 16 vCPUs (AMD EPYC).", "r²SCAN+rVV10 potentials and edges of a bulk crystal in our DFT code (2 atoms): 5 s on 16 vCPUs (AMD EPYC).", "HSE06 band edges of a bulk crystal in our DFT code (2 atoms): 6 s on 16 vCPUs (AMD EPYC).", "r²SCAN+rVV10 relaxation of a slab in our DFT code, 3 runs (80 to 180 atoms): 180 to 2,430 s each on 16 vCPUs (Intel Xeon).", "r²SCAN+rVV10 single point of a slab in our DFT code (180 atoms): 218 s on 60 vCPUs (AMD EPYC).", "r²SCAN+rVV10 single point of a slab in our DFT code, 2 runs (80 to 100 atoms): 140 to 283 s each on 16 vCPUs (Intel Xeon)."]}